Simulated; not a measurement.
{"material": "Pnma GdAlO₃(100) on Pnma Sr₃SiO(100)", "family": "junctions of semiconductors and insulators", "design": {"substrate": "Sr3SiO", "film": "GdAlO3", "fit": 1}, "method": "One abrupt interface between two stoichiometric slabs in vacuum, at 0 K, with the film strained to the substrate. Indices are on the axes of each space group's standard setting. Each crystal was relaxed beforehand in r²SCAN+rVV10 in VASP. The learned potential PET-MAD ranked its faces and endings, and with D3 chose the arrangement, and but for magnetic metals and some other magnets set the film's thinning and inner displacements and each slab's far face, which DFT holds as they are. r²SCAN+rVV10 in our DFT code (PAW, 480 eV, dipole correction) relaxed up to 6 Å on each side of the interface, and the same atoms of each slab alone, for up to three pairs of endings. The values are those of the pair with the highest work of separation less the cost of its two cuts, which is the potential's less what the bare slabs gain in DFT. Band edges are those of the unstrained bulk crystals in HSE06, plus any spin–orbit shift from r²SCAN in VASP, lined up by the atoms' potentials in each slab's middle, and followed to the interface along any field there.", "check_against_measurements": {"summary": "The valence offsets were compared with published measurements on 103 pairs, whatever face was measured, and the conduction offsets on 40, many of them derived from measured gaps. They were 0.91 and 0.93 eV off (root mean square). Half of the valence offsets were within 0.38 eV, but 19 missed by over 1 eV, and the worst by 3.9 eV. Sorted afterwards, those with a face that is said to be made neutral by a partly filled plane, or with a warning of a field, did no better than predicting no change, and those with a gap of over 6 eV were about 1.2 eV off. The work and the dipole are unchecked. About a fifth of the library was added after this comparison: most of its magnets, ordered alloys and semimetals, every crystal of over 24 atoms, and those with Pr, Nd or a noble gas.", "properties": {"valence offset": {"bar": "missed, with a mean error in a change of 0.92 eV, against a bar of 0.35 and 1.76 for predicting no change", "least_change_taken_as_resolved": "0.95 eV"}, "conduction offset": {"bar": "missed, with a mean error in a change of 0.70 eV, against a bar of 0.35 and 1.42 for predicting no change", "least_change_taken_as_resolved": "0.95 eV"}}}, "known_limit": "Where our DFT code holds a lanthanide's 4f shell in the core, it uses pslibrary's PAW files with an added f projector. That projector was set by agreement with VASP, so a repeat in VASP isn't wholly independent.", "warnings": ["The 4f electrons of Gd are held in the core, as for a trivalent atom, by pslibrary's PAW files with an added f projector that was set by agreement with VASP.", "Nothing tests how far the two crystals would react in time, or whether this interface could be grown. Other faces, endings or oxygen contents can give very different values."], "substrate": {"formula": "Sr3SiO", "space_group": "Pnma", "lattice_lengths_A": [7.107, 10.057, 7.12], "face": "(100)", "cells_in_the_ending": 1, "outer_planes_before_relaxing": "Sr₂, Sr₂Si₂O₂ at 1.6 Å", "on_the_relaxed_bare_face": "each element's outermost atom lies at a depth of 0.0 Å for Sr, 1.3 Å for O and 1.5 Å for Si", "hse06_gap_eV": 0.68, "r2scan_rvv10_gap_without_spin_orbit_coupling_eV": 0.47, "spin_orbit_coupling_included": true, "bare_ionisation_energy_eV": 2.04, "bare_electron_affinity_eV": 1.36}, "film": {"formula": "GdAlO3", "space_group": "Pnma", "lattice_lengths_A": [5.278, 7.403, 5.214], "face": "(100)", "cells_in_the_ending": 1, "outer_planes_before_relaxing": "O₂, GdAl₂O₂ at 1.1 Å, Gd at 1.3 Å, O₂ at 2.3 Å", "on_the_relaxed_bare_face": "each element's outermost atom lies at a depth of 0.0 Å for O, 0.5 Å for Gd and 1.0 Å for Al", "note": "The lattice lengths are the unstrained crystal's, and the bare levels the strained film's.", "hse06_gap_eV": 6.84, "r2scan_rvv10_gap_without_spin_orbit_coupling_eV": 5.81, "spin_orbit_coupling_included": true, "bare_ionisation_energy_eV": 7.59, "bare_electron_affinity_eV": 0.75}, "fit": "2 cells of GdAlO₃(100) on 1 of Sr₃SiO(100), with [010] along [001], in 71.6 Å² and 210 atoms; the film is strained by −3.6% and −3.8% in the plane and +3.5% along its normal", "values": {"valence_offset_eV": -5.0, "conduction_offset_eV": 1.16, "work_of_separation_J_per_m2": 1.1, "shortest_distance_across_A": 2.37, "interface_dipole_eV": 0.55, "alignment": "straddling (type I), with the lower conduction edge in Sr₃SiO and the higher valence edge in Sr₃SiO"}, "standard_errors": {}, "definitions": {"valence_offset_eV": "The film's valence edge less the substrate's.", "conduction_offset_eV": "The film's conduction edge less the substrate's.", "work_of_separation_J_per_m2": "The energy to part the interface into two relaxed slabs, with the film still strained.", "shortest_distance_across_A": "The shortest distance between an atom of the substrate and one of the film.", "interface_dipole_eV": "How far joining raises the film's levels against the substrate's, from where a common vacuum level puts them."}, "search": ["the learned potential PET-MAD, with D3's dispersion, relaxed 32 placings, and has a work of separation of 1.21 J/m² for this one", "Sr₃SiO ends, before relaxing and in one cell of its face, in Sr₂, Sr₂Si₂O₂ at 1.6 Å", "GdAlO₃ ends, before relaxing and in one cell of its face, in O₂, GdAl₂O₂ at 1.1 Å, Gd at 1.3 Å, O₂ at 2.3 Å", "the potential has no spin, and was given Y in place of Gd"], "other_endings": [], "bonding": "shortest distance across 2.37 Å (O–Sr, the film's atom first); contacts within 1.17 times their covalent radii and 0.7 Å of both atoms' shortest: O–Sr 8.4 per nm² at 2.37–2.98 Å, Al–Sr 1.4 per nm² at 3.08 Å, Gd–Si 2.8 per nm² at 3.14–3.33 Å", "structure": {"cell_A": [[7.12, 0.0, 0.0], [0.0, 10.057, 0.0], [0.0, 0.0, 57.6]], "symbols": "Sr Sr Si Sr O O Sr Si Sr Sr Sr Sr Si Sr O O Sr Si Sr Sr Sr Sr Si Sr O O Sr Si Sr Sr Sr Sr Si Sr O O Sr Si Sr Sr Sr Sr Si Sr O O Sr Si Sr Sr Sr Sr Si Sr O O Sr Si Sr Sr Sr Sr Si Sr O O Sr Si Sr Sr O O Gd O Al Al O Gd O O O O Gd O Al Al O Gd O O O O Gd O Al Al O Gd O O O O Gd O Al Al O Gd O O O O Gd O Al Al O Gd O O O O Gd O Al Al O Gd O O O O Gd O Al Al O Gd O O O O Gd O Al Al O Gd O O O O Gd O Al Al O Gd O O O O Gd O Al Al O Gd O O O O Gd O Al Al O Gd O O O O Gd O Al Al O Gd O O O O Gd O Al Al O Gd O O O O Gd O Al Al O Gd O O", "substrate_atoms": 70, "positions_from_the_learned_potential_A": [[1.29, 0.06, 6.88], [1.29, 4.97, 6.88], [0.22, 7.54, 8.31], [3.93, 2.52, 7.95], [3.38, 0.05, 8.17], [3.38, 4.97, 8.17], [3.5, 7.54, 8.2], [0.12, 2.51, 8.43], [5.57, 9.89, 9.62], [5.58, 5.19, 9.62], [2.04, 0.25, 10.23], [2.04, 4.78, 10.23], [3.63, 7.54, 11.59], [6.74, 2.51, 11.72], [7.11, 0.01, 11.73], [7.11, 5.01, 11.73], [0.33, 7.54, 11.7], [3.57, 2.52, 11.89], [5.16, 9.77, 13.3], [5.16, 5.32, 13.3], [1.6, 0.29, 13.66], [1.6, 4.74, 13.66], [7.1, 7.54, 15.14], [3.96, 2.51, 15.21], [3.56, 0.0, 15.26], [3.56, 5.03, 15.26], [3.16, 7.54, 15.3], [0.02, 2.51, 15.38], [5.52, 9.77, 16.86], [5.52, 5.32, 16.86], [1.96, 0.29, 17.21], [1.96, 4.74, 17.21], [3.58, 7.54, 18.7], [6.72, 2.51, 18.77], [0.0, 0.0, 18.81], [0.0, 5.03, 18.81], [0.4, 7.54, 18.86], [3.54, 2.51, 18.93], [5.16, 9.77, 20.41], [5.16, 5.32, 20.41], [1.6, 0.29, 20.77], [1.6, 4.74, 20.77], [7.1, 7.54, 22.25], [3.96, 2.51, 22.32], [3.56, 0.0, 22.37], [3.56, 5.03, 22.37], [3.16, 7.54, 22.41], [0.02, 2.51, 22.48], [5.52, 9.77, 23.97], [5.52, 5.32, 23.97], [1.96, 0.29, 24.32], [1.96, 4.74, 24.32], [3.55, 7.52, 25.68], [6.83, 2.51, 25.99], [7.11, 10.05, 25.93], [7.12, 5.05, 25.92], [0.37, 7.55, 26.03], [3.57, 2.5, 25.92], [4.97, 9.8, 27.37], [4.97, 5.18, 27.35], [1.55, 0.16, 28.04], [1.56, 4.92, 28.02], [0.04, 7.68, 29.37], [3.3, 2.47, 29.95], [3.62, 10.02, 29.37], [3.63, 5.05, 29.36], [3.13, 7.49, 29.94], [0.06, 2.65, 29.52], [5.66, 0.1, 30.58], [5.68, 5.2, 30.56], [6.15, 8.36, 50.72], [2.33, 8.36, 50.72], [4.24, 7.52, 50.17], [0.68, 5.39, 50.04], [2.39, 4.85, 49.72], [6.1, 4.85, 49.72], [4.24, 9.88, 49.93], [0.68, 7.52, 49.55], [5.73, 6.45, 48.69], [2.76, 6.45, 48.69], [6.3, 9.01, 48.12], [2.18, 9.01, 48.12], [4.24, 5.1, 47.43], [0.68, 7.08, 47.2], [2.46, 7.49, 47.08], [6.03, 7.49, 47.08], [4.24, 7.91, 46.96], [0.68, 9.94, 46.7], [5.72, 6.0, 45.95], [2.77, 6.0, 45.95], [6.33, 8.5, 45.44], [2.15, 8.5, 45.45], [4.24, 7.42, 44.67], [0.69, 5.39, 44.46], [2.46, 4.98, 44.35], [6.02, 4.98, 44.35], [4.23, 9.6, 44.24], [0.68, 7.57, 44.02], [5.72, 6.46, 43.21], [2.78, 6.48, 43.21], [6.34, 9.0, 42.75], [2.16, 8.97, 42.75], [4.24, 5.06, 41.94], [0.67, 7.08, 41.72], [2.46, 7.5, 41.61], [6.02, 7.49, 41.61], [4.25, 7.91, 41.51], [0.68, 9.94, 41.29], [5.7, 6.0, 40.48], [2.76, 6.02, 40.48], [6.32, 8.53, 40.01], [2.14, 8.51, 40.02], [4.24, 7.42, 39.21], [0.69, 5.39, 38.99], [2.46, 4.98, 38.88], [6.02, 4.98, 38.88], [4.23, 9.6, 38.77], [0.68, 7.57, 38.56], [5.71, 6.49, 37.77], [2.77, 6.48, 37.74], [6.33, 9.0, 37.25], [2.15, 8.99, 37.24], [4.23, 5.05, 36.56], [0.68, 7.07, 36.25], [2.45, 7.49, 36.13], [6.02, 7.49, 36.16], [4.24, 7.91, 36.0], [0.71, 9.89, 35.77], [5.72, 5.95, 35.13], [2.77, 5.97, 35.03], [6.31, 8.51, 34.48], [2.15, 8.53, 34.43], [4.21, 7.47, 33.76], [0.67, 5.19, 33.23], [2.52, 5.11, 33.42], [5.94, 5.08, 33.59], [4.25, 9.54, 33.04], [0.64, 7.52, 32.75], [5.79, 6.56, 32.54], [2.66, 6.63, 32.36], [6.15, 3.33, 50.72], [2.33, 3.33, 50.72], [4.24, 2.49, 50.17], [0.68, 0.36, 50.04], [2.39, 9.88, 49.72], [6.1, 9.88, 49.72], [4.24, 4.86, 49.93], [0.68, 2.49, 49.55], [5.73, 1.43, 48.69], [2.76, 1.43, 48.69], [6.3, 3.99, 48.12], [2.18, 3.99, 48.12], [4.24, 0.07, 47.43], [0.68, 2.05, 47.2], [2.46, 2.46, 47.08], [6.03, 2.46, 47.08], [4.24, 2.88, 46.96], [0.68, 4.91, 46.7], [5.72, 0.97, 45.95], [2.77, 0.97, 45.95], [6.33, 3.47, 45.44], [2.15, 3.47, 45.45], [4.24, 2.39, 44.67], [0.69, 0.37, 44.46], [2.46, 10.01, 44.35], [6.02, 10.01, 44.35], [4.23, 4.57, 44.24], [0.68, 2.54, 44.02], [5.72, 1.43, 43.21], [2.78, 1.45, 43.21], [6.34, 3.97, 42.75], [2.16, 3.95, 42.75], [4.24, 0.03, 41.94], [0.67, 2.06, 41.72], [2.46, 2.47, 41.61], [6.02, 2.47, 41.61], [4.25, 2.88, 41.51], [0.68, 4.91, 41.29], [5.7, 0.97, 40.48], [2.76, 0.99, 40.48], [6.32, 3.5, 40.01], [2.14, 3.48, 40.02], [4.24, 2.39, 39.21], [0.69, 0.37, 38.99], [2.46, 10.01, 38.88], [6.02, 10.01, 38.88], [4.23, 4.57, 38.77], [0.68, 2.54, 38.56], [5.71, 1.46, 37.77], [2.77, 1.45, 37.74], [6.33, 3.97, 37.24], [2.15, 3.96, 37.23], [4.23, 0.02, 36.56], [0.68, 2.05, 36.25], [2.45, 2.46, 36.13], [6.03, 2.46, 36.15], [4.24, 2.88, 36.0], [0.7, 4.85, 35.76], [5.72, 0.92, 35.13], [2.76, 0.94, 35.03], [6.31, 3.48, 34.46], [2.16, 3.5, 34.42], [4.22, 2.45, 33.76], [0.67, 0.12, 33.18], [2.53, 0.08, 33.42], [5.94, 0.04, 33.6], [4.25, 4.53, 33.04], [0.63, 2.47, 32.68], [5.78, 1.51, 32.54], [2.68, 1.6, 32.36]], "relaxed_positions_A": [[1.29, 0.06, 6.88], [1.29, 4.97, 6.88], [0.22, 7.54, 8.31], [3.93, 2.52, 7.95], [3.38, 0.05, 8.17], [3.38, 4.97, 8.17], [3.5, 7.54, 8.2], [0.12, 2.51, 8.43], [5.57, 9.89, 9.62], [5.58, 5.19, 9.62], [2.04, 0.25, 10.23], [2.04, 4.78, 10.23], [3.63, 7.54, 11.59], [6.74, 2.51, 11.72], [7.11, 0.01, 11.73], [7.11, 5.01, 11.73], [0.33, 7.54, 11.7], [3.57, 2.52, 11.89], [5.16, 9.77, 13.3], [5.16, 5.32, 13.3], [1.6, 0.29, 13.66], [1.6, 4.74, 13.66], [7.1, 7.54, 15.14], [3.96, 2.51, 15.21], [3.56, 0.0, 15.26], [3.56, 5.03, 15.26], [3.16, 7.54, 15.3], [0.02, 2.51, 15.38], [5.52, 9.77, 16.86], [5.52, 5.32, 16.86], [1.96, 0.29, 17.21], [1.96, 4.74, 17.21], [3.58, 7.54, 18.7], [6.72, 2.51, 18.77], [0.0, 0.0, 18.81], [0.0, 5.03, 18.81], [0.4, 7.54, 18.86], [3.54, 2.51, 18.93], [5.16, 9.77, 20.41], [5.16, 5.32, 20.41], [1.6, 0.29, 20.77], [1.6, 4.74, 20.77], [7.1, 7.54, 22.25], [3.96, 2.51, 22.32], [3.56, 0.0, 22.37], [3.56, 5.03, 22.37], [3.16, 7.54, 22.41], [0.02, 2.51, 22.48], [5.52, 9.77, 23.97], [5.52, 5.32, 23.97], [1.96, 0.29, 24.32], [1.96, 4.74, 24.32], [3.51, 7.52, 25.73], [6.81, 2.52, 25.97], [7.08, 10.06, 25.94], [7.09, 5.06, 25.93], [0.33, 7.56, 25.94], [3.5, 2.51, 26.04], [4.94, 9.8, 27.35], [4.95, 5.19, 27.33], [1.46, 0.16, 28.05], [1.48, 4.99, 28.01], [-0.05, 7.71, 29.48], [3.32, 2.53, 29.63], [3.56, 10.03, 29.31], [3.57, 5.08, 29.3], [3.12, 7.52, 29.81], [-0.02, 2.68, 29.6], [5.52, 0.14, 30.64], [5.55, 5.22, 30.62], [6.27, 8.32, 50.81], [2.45, 8.32, 50.8], [4.36, 7.48, 50.25], [0.8, 5.35, 50.13], [2.5, 4.81, 49.81], [6.22, 4.81, 49.81], [4.36, 9.85, 50.02], [0.8, 7.48, 49.63], [5.84, 6.42, 48.78], [2.88, 6.42, 48.78], [6.42, 8.98, 48.21], [2.3, 8.98, 48.21], [4.36, 5.06, 47.52], [0.8, 7.04, 47.29], [2.57, 7.45, 47.17], [6.15, 7.45, 47.17], [4.36, 7.87, 47.05], [0.8, 9.9, 46.78], [5.83, 5.96, 46.03], [2.89, 5.96, 46.03], [6.45, 8.46, 45.53], [2.27, 8.46, 45.53], [4.36, 7.38, 44.76], [0.81, 5.36, 44.54], [2.58, 4.94, 44.43], [6.14, 4.94, 44.43], [4.35, 9.56, 44.32], [0.8, 7.53, 44.1], [5.84, 6.42, 43.3], [2.9, 6.44, 43.3], [6.46, 8.96, 42.83], [2.28, 8.94, 42.83], [4.36, 5.02, 42.03], [0.79, 7.05, 41.81], [2.58, 7.46, 41.7], [6.14, 7.46, 41.7], [4.37, 7.87, 41.59], [0.8, 9.9, 41.37], [5.82, 5.96, 40.56], [2.88, 5.98, 40.57], [6.44, 8.49, 40.1], [2.26, 8.47, 40.1], [4.36, 7.38, 39.29], [0.81, 5.36, 39.08], [2.58, 4.94, 38.97], [6.14, 4.94, 38.97], [4.35, 9.56, 38.86], [0.8, 7.53, 38.64], [5.84, 6.43, 37.85], [2.87, 6.42, 37.83], [6.43, 8.95, 37.35], [2.28, 8.94, 37.34], [4.35, 5.01, 36.61], [0.8, 7.07, 36.32], [2.57, 7.46, 36.19], [6.14, 7.45, 36.22], [4.35, 7.83, 36.12], [0.83, 9.85, 35.83], [5.86, 5.93, 35.18], [2.87, 5.96, 35.09], [6.42, 8.48, 34.55], [2.3, 8.5, 34.52], [4.33, 7.42, 33.8], [0.8, 5.14, 33.33], [2.63, 5.08, 33.49], [6.08, 5.04, 33.65], [4.37, 9.53, 33.13], [0.75, 7.49, 32.71], [5.93, 6.48, 32.59], [2.77, 6.58, 32.38], [6.27, 3.29, 50.81], [2.45, 3.29, 50.8], [4.36, 2.45, 50.25], [0.8, 0.33, 50.13], [2.5, 9.84, 49.81], [6.22, 9.84, 49.81], [4.36, 4.82, 50.02], [0.8, 2.45, 49.63], [5.84, 1.39, 48.78], [2.88, 1.39, 48.78], [6.42, 3.95, 48.21], [2.3, 3.95, 48.21], [4.36, 0.04, 47.52], [0.8, 2.02, 47.29], [2.57, 2.42, 47.17], [6.15, 2.42, 47.17], [4.36, 2.84, 47.05], [0.8, 4.87, 46.78], [5.83, 0.93, 46.03], [2.89, 0.93, 46.03], [6.45, 3.44, 45.53], [2.27, 3.43, 45.53], [4.36, 2.36, 44.76], [0.81, 0.33, 44.54], [2.58, 9.97, 44.43], [6.14, 9.97, 44.43], [4.35, 4.53, 44.32], [0.8, 2.5, 44.1], [5.84, 1.39, 43.3], [2.9, 1.41, 43.3], [6.46, 3.93, 42.83], [2.28, 3.91, 42.83], [4.36, -0.01, 42.03], [0.79, 2.02, 41.81], [2.58, 2.43, 41.7], [6.14, 2.43, 41.7], [4.37, 2.84, 41.59], [0.8, 4.87, 41.37], [5.82, 0.93, 40.56], [2.88, 0.95, 40.57], [6.44, 3.46, 40.1], [2.26, 3.44, 40.1], [4.36, 2.36, 39.29], [0.81, 0.33, 39.08], [2.58, 9.97, 38.97], [6.14, 9.97, 38.97], [4.35, 4.53, 38.86], [0.8, 2.5, 38.64], [5.84, 1.4, 37.85], [2.87, 1.4, 37.83], [6.43, 3.92, 37.34], [2.28, 3.91, 37.34], [4.35, -0.01, 36.61], [0.8, 2.04, 36.31], [2.57, 2.43, 36.18], [6.15, 2.43, 36.21], [4.36, 2.8, 36.11], [0.82, 4.82, 35.82], [5.86, 0.9, 35.18], [2.86, 0.92, 35.09], [6.42, 3.45, 34.54], [2.3, 3.48, 34.51], [4.33, 2.41, 33.78], [0.8, 0.07, 33.29], [2.64, 0.05, 33.49], [6.08, 0.0, 33.66], [4.36, 4.53, 33.12], [0.76, 2.43, 32.63], [5.93, 1.43, 32.59], [2.79, 1.52, 32.39]], "largest_force_eV_per_A": 0.057}, "notes_on_the_results": {"warnings": ["In the slab of GdAlO₃, the elements' potentials have shifted from the bulk's by amounts that differ by 0.58 eV, and their mean places its edges."]}, "run_times": ["structure search with the learned potential PET-MAD and D3 (210 atoms): 729 s on 16 vCPUs (AMD EPYC).", "r²SCAN+rVV10 potentials and edges of a bulk crystal in our DFT code (20 atoms): 8 s on 16 vCPUs (AMD EPYC).", "HSE06 band edges of a bulk crystal in our DFT code (20 atoms): 11 s on 60 vCPUs (AMD EPYC).", "r²SCAN+rVV10 potentials and edges of a bulk crystal in our DFT code (20 atoms): 5 s on 16 vCPUs (AMD EPYC).", "HSE06 band edges of a bulk crystal in our DFT code (20 atoms): 28 s on 16 vCPUs (AMD EPYC).", "r²SCAN+rVV10 relaxation of a slab in our DFT code, 4 runs (140 to 210 atoms): 612 to 7,854 s each on 16 vCPUs (Intel Xeon).", "r²SCAN+rVV10 single point of a slab in our DFT code, 2 runs (140 to 210 atoms): 221 to 1,532 s each on 16 vCPUs (Intel Xeon).", "r²SCAN+rVV10 relaxation of a slab in our DFT code (70 atoms): 142 s on 16 vCPUs (Intel Xeon).", "r²SCAN+rVV10 single point of a slab in our DFT code (70 atoms): 54 s on 16 vCPUs (Intel Xeon)."]}